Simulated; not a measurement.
{"series": "Wet etching by OH⁻, with no further water molecules: Si(OSiH₃)–OSiH₃, with OH or F on the centre", "what_changes": "the number of F groups on the centre", "about": "These values are gathered from the members' own records, and the series may have further members that aren't given here. A pair of members is compared in the methods that have both. The methods disagree on it if two put it in opposite orders, each by more than any stated margin, and it's otherwise too close to tell if one is within that margin. Signs are counted likewise. A percentage is null where the mean size is within the margin. Agreement between methods doesn't show that they're right.", "quantities": [{"quantity": "the free-energy barrier at 25 °C, in kJ/mol, as the largest rise from the separate reactants, their complex or an intermediate", "methods_and_checks": ["Each cluster is a free molecule, whose name gives the bond that breaks after a dash, or as atoms 1 and 2 of its SMILES, and one step's rate isn't a film's etch rate. The functionals' values are def2-TZVPD single points by PySCF 2.15.1, in SMD water unless another continuum is named, on B3LYP-D4's structures, which a learned potential proposed, and with B3LYP-D4's vibrations. Any CCSD(T) is Psi4 1.11's DLPNO, with MP2's correction to the basis limit and ωB97M-V's solvation. The separate reactants are the cluster alone, and the etchant with its waters, each at 1 mol/L but for water, which is pure. Every method's barrier is along the path whose top is the lowest found by ωB97M-V, though it may start from a minimum beside that path, and every method's highest free energy is on that same path, which needn't be the lowest by the other methods. These calculations missed their check against measurements. ωB97M-V's barriers are 13 kJ/mol (17%) off on average for molecules in water, and order 49 of 53 clearly different pairs rightly, but its differences are about as far off as the measured ones are large. Against films' etch rates it's 27 kJ/mol (30%) off for Si, Ge and their compounds, and 44 (54%) too low for metals' oxides. It orders only 24 of 35 clear pairs of films rightly, and wrongly makes nitride faster than silica in dilute HF, and Ge slower than Si in H₂O₂.", "The continuum alone hydrates a small ion too weakly, so with few waters the separate reactants lie too high, by tens of kJ/mol where there are none, and the levels above them are too low. The barrier can still be much higher, with so little water to carry a proton or hydrate the group that leaves.", "Water's own path also runs in such a bath, so a barrier above water's doesn't mean that this etchant slows the step."], "members": [{"member": "Si(OSiH₃)(OH)₂–OSiH₃", "note": "Associative.", "ωB97M-V": 55.9, "PBE0-D3(BJ)": 62.7, "r²SCAN-D4": 58.6, "LC-ωPBE-D3(BJ)": 61.3, "CCSD(T)": 60.7, "ωB97M-V in C-PCM": 49.8}, {"member": "Si(OSiH₃)F₂–OSiH₃", "note": "Associative.", "ωB97M-V": 71.7, "PBE0-D3(BJ)": 67.6, "r²SCAN-D4": 67.0, "LC-ωPBE-D3(BJ)": 75.9, "CCSD(T)": 69.9, "ωB97M-V in C-PCM": 69.7}], "agreement": {"margin": 4.0, "all methods": {"on_each_member's_sign": {"agree": 2, "disagree": 0}, "on_each_pair's_order": {"agree": 1, "disagree": 0}}, "PBE0-D3(BJ) against ωB97M-V": {"on_each_member's_sign": {"agree": 2, "disagree": 0}, "on_each_pair's_order": {"agree": 1, "disagree": 0}, "mean_difference": 1.35, "mean_absolute_difference_as_percent_of_the_mean_size": 8.5, "mean_absolute_difference_in_changes_between_members_as_percent_of_their_mean_size": 69.0}, "r²SCAN-D4 against ωB97M-V": {"on_each_member's_sign": {"agree": 2, "disagree": 0}, "on_each_pair's_order": {"agree": 1, "disagree": 0}, "mean_difference": -1.0, "mean_absolute_difference_as_percent_of_the_mean_size": 5.8, "mean_absolute_difference_in_changes_between_members_as_percent_of_their_mean_size": 46.8}, "LC-ωPBE-D3(BJ) against ωB97M-V": {"on_each_member's_sign": {"agree": 2, "disagree": 0}, "on_each_pair's_order": {"agree": 1, "disagree": 0}, "mean_difference": 4.8, "mean_absolute_difference_as_percent_of_the_mean_size": 7.5, "mean_absolute_difference_in_changes_between_members_as_percent_of_their_mean_size": 7.6}, "CCSD(T) against ωB97M-V": {"on_each_member's_sign": {"agree": 2, "disagree": 0}, "on_each_pair's_order": {"agree": 1, "disagree": 0}, "mean_difference": 1.5, "mean_absolute_difference_as_percent_of_the_mean_size": 5.2, "mean_absolute_difference_in_changes_between_members_as_percent_of_their_mean_size": 41.8}, "ωB97M-V in C-PCM against ωB97M-V": {"on_each_member's_sign": {"agree": 2, "disagree": 0}, "on_each_pair's_order": {"agree": 1, "disagree": 0}, "mean_difference": -4.05, "mean_absolute_difference_as_percent_of_the_mean_size": 6.3, "mean_absolute_difference_in_changes_between_members_as_percent_of_their_mean_size": 25.9}}}, {"quantity": "the path's highest free energy above the separate reactants at 25 °C, in kJ/mol", "methods_and_checks": ["Each cluster is a free molecule, whose name gives the bond that breaks after a dash, or as atoms 1 and 2 of its SMILES, and one step's rate isn't a film's etch rate. The functionals' values are def2-TZVPD single points by PySCF 2.15.1, in SMD water unless another continuum is named, on B3LYP-D4's structures, which a learned potential proposed, and with B3LYP-D4's vibrations. Any CCSD(T) is Psi4 1.11's DLPNO, with MP2's correction to the basis limit and ωB97M-V's solvation. The separate reactants are the cluster alone, and the etchant with its waters, each at 1 mol/L but for water, which is pure. Every method's barrier is along the path whose top is the lowest found by ωB97M-V, though it may start from a minimum beside that path, and every method's highest free energy is on that same path, which needn't be the lowest by the other methods. These calculations missed their check against measurements. ωB97M-V's barriers are 13 kJ/mol (17%) off on average for molecules in water, and order 49 of 53 clearly different pairs rightly, but its differences are about as far off as the measured ones are large. Against films' etch rates it's 27 kJ/mol (30%) off for Si, Ge and their compounds, and 44 (54%) too low for metals' oxides. It orders only 24 of 35 clear pairs of films rightly, and wrongly makes nitride faster than silica in dilute HF, and Ge slower than Si in H₂O₂.", "The continuum alone hydrates a small ion too weakly, so with few waters the separate reactants lie too high, by tens of kJ/mol where there are none, and the levels above them are too low. The barrier can still be much higher, with so little water to carry a proton or hydrate the group that leaves.", "Water's own path also runs in such a bath, so a barrier above water's doesn't mean that this etchant slows the step."], "members": [{"member": "Si(OSiH₃)(OH)₂–OSiH₃", "ωB97M-V": 1.3, "PBE0-D3(BJ)": 4.3, "r²SCAN-D4": -3.8, "LC-ωPBE-D3(BJ)": 8.5, "CCSD(T)": 6.7, "ωB97M-V in C-PCM": -23.1}, {"member": "Si(OSiH₃)F₂–OSiH₃", "ωB97M-V": 37.2, "PBE0-D3(BJ)": 41.5, "r²SCAN-D4": 34.0, "LC-ωPBE-D3(BJ)": 44.2, "CCSD(T)": 42.8, "ωB97M-V in C-PCM": 33.8}], "agreement": {"margin": 4.0, "all methods": {"on_each_member's_sign": {"agree": 1, "disagree": 1}, "on_each_pair's_order": {"agree": 1, "disagree": 0}}, "PBE0-D3(BJ) against ωB97M-V": {"on_each_member's_sign": {"agree": 1, "disagree": 0, "too_close_to_tell": 1}, "on_each_pair's_order": {"agree": 1, "disagree": 0}, "mean_difference": 3.65, "mean_absolute_difference_as_percent_of_the_mean_size": 19.0, "mean_absolute_difference_in_changes_between_members_as_percent_of_their_mean_size": 3.6}, "r²SCAN-D4 against ωB97M-V": {"on_each_member's_sign": {"agree": 1, "disagree": 0, "too_close_to_tell": 1}, "on_each_pair's_order": {"agree": 1, "disagree": 0}, "mean_difference": -4.15, "mean_absolute_difference_as_percent_of_the_mean_size": 21.6, "mean_absolute_difference_in_changes_between_members_as_percent_of_their_mean_size": 5.3}, "LC-ωPBE-D3(BJ) against ωB97M-V": {"on_each_member's_sign": {"agree": 1, "disagree": 0, "too_close_to_tell": 1}, "on_each_pair's_order": {"agree": 1, "disagree": 0}, "mean_difference": 7.1, "mean_absolute_difference_as_percent_of_the_mean_size": 36.9, "mean_absolute_difference_in_changes_between_members_as_percent_of_their_mean_size": 0.6}, "CCSD(T) against ωB97M-V": {"on_each_member's_sign": {"agree": 1, "disagree": 0, "too_close_to_tell": 1}, "on_each_pair's_order": {"agree": 1, "disagree": 0}, "mean_difference": 5.5, "mean_absolute_difference_as_percent_of_the_mean_size": 28.6, "mean_absolute_difference_in_changes_between_members_as_percent_of_their_mean_size": 0.6}, "ωB97M-V in C-PCM against ωB97M-V": {"on_each_member's_sign": {"agree": 1, "disagree": 0, "too_close_to_tell": 1}, "on_each_pair's_order": {"agree": 1, "disagree": 0}, "mean_difference": -13.9, "mean_absolute_difference_as_percent_of_the_mean_size": 72.2, "mean_absolute_difference_in_changes_between_members_as_percent_of_their_mean_size": 58.5}}}]}